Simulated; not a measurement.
{"series": "added H (1 for each (1×1) cell), on bare (10-10) faces of the class: nitride", "what_changes": "the material, and with it the slab's cell and thickness", "about": "These values are gathered from the members' own records, and the series may have further members that aren't given here. A pair of members is compared in the methods that have both. The methods disagree on it if two put it in opposite orders, each by more than any stated margin, and it's otherwise too close to tell if one is within that margin. Signs are counted likewise. A percentage is null where the mean size is within the margin. Agreement between methods doesn't show that they're right.", "quantities": [{"quantity": "the mean energy of 1/2 H₂(g) → H(surface), in eV", "methods_and_checks": ["r²SCAN+rVV10, on the lowest structures that a search on learned potentials and DFT's relaxations found. A mean or a change counts from the starting surface. RPBE, rev-vdW-DF2 and HSE06 are single points on the r²SCAN+rVV10 structures and lattice, and of those only rev-vdW-DF2 has dispersion. The cell keeps the untreated lattice, so a modified layer can be strained. Energies have no zero-point, thermal or spin–orbit terms, and none is a barrier. These values haven't been checked against measurements."], "members": [{"member": "bare AlN(10-10), at 6.5 per nm²", "note": "The added atoms lie on the surface, and break none of its back bonds.", "r²SCAN+rVV10": -0.88, "RPBE": -0.72, "rev-vdW-DF2": -0.81, "HSE06": -0.88}, {"member": "bare GaN(10-10), at 6.1 per nm²", "note": "The added atoms lie on the surface, and break none of its back bonds.", "r²SCAN+rVV10": -0.97, "RPBE": -0.79, "rev-vdW-DF2": -0.88, "HSE06": -0.97}], "agreement": {"margin": 0.03, "all methods": {"on_each_member's_sign": {"agree": 2, "disagree": 0}, "on_each_pair's_order": {"agree": 1, "disagree": 0}}, "RPBE against r²SCAN+rVV10": {"on_each_member's_sign": {"agree": 2, "disagree": 0}, "on_each_pair's_order": {"agree": 1, "disagree": 0}, "mean_difference": 0.17, "mean_absolute_difference_as_percent_of_the_mean_size": 18.4, "mean_absolute_difference_in_changes_between_members_as_percent_of_their_mean_size": 22.2}, "rev-vdW-DF2 against r²SCAN+rVV10": {"on_each_member's_sign": {"agree": 2, "disagree": 0}, "on_each_pair's_order": {"agree": 1, "disagree": 0}, "mean_difference": 0.08, "mean_absolute_difference_as_percent_of_the_mean_size": 8.6, "mean_absolute_difference_in_changes_between_members_as_percent_of_their_mean_size": 22.2}, "HSE06 against r²SCAN+rVV10": {"on_each_member's_sign": {"agree": 2, "disagree": 0}, "on_each_pair's_order": {"agree": 1, "disagree": 0}, "mean_difference": 0.0, "mean_absolute_difference_as_percent_of_the_mean_size": 0.0, "mean_absolute_difference_in_changes_between_members_as_percent_of_their_mean_size": 0.0}}}, {"quantity": "the rise of the vacuum level over the slab's inside, in eV", "methods_and_checks": ["r²SCAN+rVV10, on the lowest structures that a search on learned potentials and DFT's relaxations found. A mean or a change counts from the starting surface. RPBE, rev-vdW-DF2 and HSE06 are single points on the r²SCAN+rVV10 structures and lattice, and of those only rev-vdW-DF2 has dispersion. The cell keeps the untreated lattice, so a modified layer can be strained. Energies have no zero-point, thermal or spin–orbit terms, and none is a barrier. These values haven't been checked against measurements."], "members": [{"member": "bare AlN(10-10), at 6.5 per nm²", "r²SCAN+rVV10": 0.63, "RPBE": 0.63, "rev-vdW-DF2": 0.55, "HSE06": 0.66}, {"member": "bare GaN(10-10), at 6.1 per nm²", "r²SCAN+rVV10": -0.08, "RPBE": -0.03, "rev-vdW-DF2": -0.14, "HSE06": 0.0}], "agreement": {"margin": 0.03, "all methods": {"on_each_member's_sign": {"agree": 1, "disagree": 0, "too_close_to_tell": 1}, "on_each_pair's_order": {"agree": 1, "disagree": 0}}, "RPBE against r²SCAN+rVV10": {"on_each_member's_sign": {"agree": 1, "disagree": 0, "too_close_to_tell": 1}, "on_each_pair's_order": {"agree": 1, "disagree": 0}, "mean_difference": 0.025, "mean_absolute_difference_as_percent_of_the_mean_size": 7.0, "mean_absolute_difference_in_changes_between_members_as_percent_of_their_mean_size": 7.0}, "rev-vdW-DF2 against r²SCAN+rVV10": {"on_each_member's_sign": {"agree": 2, "disagree": 0}, "on_each_pair's_order": {"agree": 1, "disagree": 0}, "mean_difference": -0.07, "mean_absolute_difference_as_percent_of_the_mean_size": 19.7, "mean_absolute_difference_in_changes_between_members_as_percent_of_their_mean_size": 2.8}, "HSE06 against r²SCAN+rVV10": {"on_each_member's_sign": {"agree": 1, "disagree": 0, "too_close_to_tell": 1}, "on_each_pair's_order": {"agree": 1, "disagree": 0}, "mean_difference": 0.055, "mean_absolute_difference_as_percent_of_the_mean_size": 15.5, "mean_absolute_difference_in_changes_between_members_as_percent_of_their_mean_size": 7.0}}}]}